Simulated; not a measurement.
{"material": "P6₃cm GdInO₃(10-10) on P4₂/mnm MgF₂(110)", "family": "junctions of semiconductors and insulators", "design": {"substrate": "MgF2", "film": "GdInO3", "fit": 1}, "method": "One abrupt interface between two stoichiometric slabs in vacuum, at 0 K, with the film strained to the substrate. Indices are on the axes of each space group's standard setting. Each crystal was relaxed beforehand in r²SCAN+rVV10 in VASP. The learned potential PET-MAD ranked its faces and endings, and with D3 chose the arrangement, and but for magnetic metals and some other magnets set the film's thinning and inner displacements and each slab's far face, which DFT holds as they are. r²SCAN+rVV10 in our DFT code (PAW, 480 eV, dipole correction) relaxed up to 6 Å on each side of the interface, and the same atoms of each slab alone, for up to three pairs of endings. The values are those of the pair with the highest work of separation less the cost of its two cuts, which is the potential's less what the bare slabs gain in DFT. Band edges are those of the unstrained bulk crystals in HSE06, plus any spin–orbit shift from r²SCAN in VASP, lined up by the atoms' potentials in each slab's middle, and followed to the interface along any field there.", "check_against_measurements": {"summary": "The valence offsets were compared with published measurements on 103 pairs, whatever face was measured, and the conduction offsets on 40, many of them derived from measured gaps. They were 0.91 and 0.93 eV off (root mean square). Half of the valence offsets were within 0.38 eV, but 19 missed by over 1 eV, and the worst by 3.9 eV. Sorted afterwards, those with a face that is said to be made neutral by a partly filled plane, or with a warning of a field, did no better than predicting no change, and those with a gap of over 6 eV were about 1.2 eV off. The work and the dipole are unchecked. About a fifth of the library was added after this comparison: most of its magnets, ordered alloys and semimetals, every crystal of over 24 atoms, and those with Pr, Nd or a noble gas.", "properties": {"valence offset": {"bar": "missed, with a mean error in a change of 0.92 eV, against a bar of 0.35 and 1.76 for predicting no change", "least_change_taken_as_resolved": "0.95 eV"}, "conduction offset": {"bar": "missed, with a mean error in a change of 0.70 eV, against a bar of 0.35 and 1.42 for predicting no change", "least_change_taken_as_resolved": "0.95 eV"}}}, "known_limit": "Where our DFT code holds a lanthanide's 4f shell in the core, it uses pslibrary's PAW files with an added f projector. That projector was set by agreement with VASP, so a repeat in VASP isn't wholly independent.", "warnings": ["The 4f electrons of Gd are held in the core, as for a trivalent atom, by pslibrary's PAW files with an added f projector that was set by agreement with VASP.", "Only those faces of GdInO₃ that have small cells were tried, so it may have one of lower energy.", "Nothing tests how far the two crystals would react in time, or whether this interface could be grown. Other faces, endings or oxygen contents can give very different values."], "caution": "Some of these results are doubtful; see the notes after them.", "substrate": {"formula": "MgF2", "space_group": "P4_2/mnm", "lattice_lengths_A": [4.586, 4.586, 3.027], "face": "(110)", "cells_in_the_ending": 1, "outer_planes_before_relaxing": "F, Mg₂F₂ at 1.3 Å, F at 2.6 Å", "on_the_relaxed_bare_face": "each element's outermost atom lies at a depth of 0.0 Å for F and 1.1 Å for Mg", "hse06_gap_eV": 9.63, "r2scan_rvv10_gap_without_spin_orbit_coupling_eV": 8.14, "spin_orbit_coupling_included": false, "bare_ionisation_energy_eV": 11.38, "bare_electron_affinity_eV": 1.75}, "film": {"formula": "GdInO3", "space_group": "P6_3cm", "lattice_lengths_A": [6.323, 6.323, 12.297], "face": "(10-10)", "cells_in_the_ending": 1, "outer_planes_before_relaxing": "Gd₂In₂O₆, Gd₂In₂O₄ at 1.8 Å, O₂ at 2.0 Å", "on_the_relaxed_bare_face": "each element's outermost atom lies at a depth of 0.0 Å for O, 0.2 Å for In and 0.2 Å for Gd", "note": "The lattice lengths are the unstrained crystal's, and the bare levels the strained film's.", "hse06_gap_eV": 3.54, "r2scan_rvv10_gap_without_spin_orbit_coupling_eV": 2.57, "spin_orbit_coupling_included": true, "bare_ionisation_energy_eV": 6.4, "bare_electron_affinity_eV": 2.86}, "fit": "1 cell of GdInO₃(10-10) on 4 of MgF₂(110), with [1-210] along [1-10], in 78.5 Å² and 264 atoms; the film is strained by +2.6% and −1.6% in the plane and −0.2% along its normal", "values": {"valence_offset_eV": 3.21, "conduction_offset_eV": -2.88, "work_of_separation_J_per_m2": 1.02, "shortest_distance_across_A": 2.04, "interface_dipole_eV": -1.77, "alignment": "straddling (type I), with the lower conduction edge in GdInO₃ and the higher valence edge in GdInO₃"}, "standard_errors": {"work_of_separation_J_per_m2": 0.01, "valence_offset_eV": 0.03, "conduction_offset_eV": 0.03, "interface_dipole_eV": 0.05, "shortest_distance_across_A": 0.01}, "definitions": {"valence_offset_eV": "The film's valence edge less the substrate's.", "conduction_offset_eV": "The film's conduction edge less the substrate's.", "work_of_separation_J_per_m2": "The energy to part the interface into two relaxed slabs, with the film still strained.", "shortest_distance_across_A": "The shortest distance between an atom of the substrate and one of the film.", "interface_dipole_eV": "How far joining raises the film's levels against the substrate's, from where a common vacuum level puts them.", "standard_errors": "Rough allowances for tied endings, a field in a slab, charge in r²SCAN's bands or a semimetal's gap on the k-mesh. They aren't statistical, and leave out the method's own error."}, "search": ["the learned potential PET-MAD, with D3's dispersion, relaxed 30 placings of 3 pairs of endings, and has a work of separation of 0.99 J/m² for this one", "MgF₂ ends, before relaxing and in one cell of its face, in F, Mg₂F₂ at 1.3 Å, F at 2.6 Å", "GdInO₃ ends, before relaxing and in one cell of its face, in Gd₂In₂O₆, Gd₂In₂O₄ at 1.8 Å, O₂ at 2.0 Å", "the potential has no spin, and was given Y in place of Gd"], "other_endings": ["in the same DFT with GdInO₃ ending in Gd₂In₂O₄, O₂ at 0.3 Å, Gd₂In₂O₆ at 2.0 Å, which ranks 0.00 J/m² behind: valence offset +3.27 eV, conduction offset −2.82 eV, dipole −1.67 eV and work of separation 1.01 J/m², with a bare ionisation energy of 6.43 eV for GdInO₃ and O–Mg nearest across (its joined cell's furthest atom, of O, moved 1.91 Å; less sure, for a rearranged joined cell)", "in the same DFT with GdInO₃ ending in Gd₂In₂O₄, O₂ at 0.3 Å, Gd₂In₂O₄ at 1.9 Å, O₂ at 2.1 Å, which ranks 0.06 J/m² behind: valence offset +3.88 eV, conduction offset −2.21 eV, dipole −1.08 eV and work of separation 0.95 J/m², with a bare ionisation energy of 6.42 eV for GdInO₃ and O–Mg nearest across (its joined cell's furthest atom, of O, moved 1.14 Å)", "another pair of endings ties with the first, in this ranking or in the potential's alone, so its values could have come first"], "bonding": "shortest distance across 2.04 Å (O–Mg, the film's atom first); contacts within 1.17 times their covalent radii and 0.7 Å of both atoms' shortest: O–Mg 5.1 per nm² at 2.04–2.21 Å, Gd–F 5.1 per nm² at 2.25–2.32 Å", "structure": {"cell_A": [[0.0, 6.486, 0.0], [-12.107, 0.0, 0.0], [0.0, 0.0, 53.76]], "symbols": "F Mg Mg F F F F Mg Mg F F F F Mg Mg F F F F Mg Mg F F F F Mg Mg F F F F Mg Mg F F F F Mg Mg F F F F Mg Mg F F F F Mg Mg F F F F Mg Mg F F F F Mg Mg F F F F Mg Mg F F F F Mg Mg F F F F Mg Mg F F F F Mg Mg F F F F Mg Mg F F F F Mg Mg F F F F Mg Mg F F F F Mg Mg F F F F Mg Mg F F F F Mg Mg F F F F Mg Mg F F F F Mg Mg F F F F Mg Mg F F F O O Gd Gd O O In In O O O O In In Gd Gd O O O O Gd Gd In In O O O O O O O O Gd Gd O O In In O O O O In In Gd Gd O O O O Gd Gd In In O O O O O O O O Gd Gd O O In In O O O O In In Gd Gd O O O O Gd Gd In In O O O O O O O O Gd Gd O O In In O O O O In In Gd Gd O O O O Gd Gd In In O O O O O O", "substrate_atoms": 144, "positions_from_the_learned_potential_A": [[-9.08, 0.01, 6.76], [-9.08, 3.24, 8.17], [-7.57, 0.0, 7.91], [-7.56, 2.02, 7.96], [-7.56, 4.47, 7.95], [-9.08, 6.48, 9.32], [-9.08, 3.25, 10.07], [-9.08, 0.0, 11.29], [-7.57, 3.24, 11.37], [-7.57, 5.2, 11.33], [-7.57, 1.29, 11.32], [-9.08, 3.24, 12.62], [-9.08, 0.0, 13.3], [-9.08, 3.24, 14.58], [-7.57, 0.0, 14.58], [-7.57, 1.96, 14.58], [-7.57, 4.52, 14.58], [-9.08, 0.0, 15.86], [-9.08, 3.24, 16.55], [-9.08, 0.0, 17.83], [-7.57, 3.24, 17.83], [-7.57, 5.21, 17.83], [-7.57, 1.28, 17.83], [-9.08, 3.24, 19.11], [-9.08, 0.0, 19.79], [-9.07, 3.23, 21.02], [-7.56, 6.48, 21.11], [-7.56, 1.95, 21.03], [-7.57, 4.53, 21.04], [-9.06, 6.45, 22.43], [-9.0, 3.18, 22.96], [-9.11, 6.27, 24.46], [-7.56, 3.27, 24.34], [-7.43, 5.23, 24.39], [-7.65, 1.28, 24.61], [-9.22, 3.22, 25.38], [-6.06, 0.01, 6.76], [-6.05, 3.24, 8.17], [-4.54, 0.0, 7.91], [-4.54, 2.02, 7.96], [-4.54, 4.47, 7.95], [-6.06, 6.48, 9.32], [-6.05, 3.25, 10.07], [-6.05, 0.0, 11.29], [-4.54, 3.24, 11.37], [-4.54, 5.2, 11.33], [-4.54, 1.29, 11.32], [-6.05, 3.24, 12.62], [-6.05, 0.0, 13.3], [-6.05, 3.24, 14.58], [-4.54, 0.0, 14.58], [-4.54, 1.96, 14.58], [-4.54, 4.52, 14.58], [-6.05, 0.0, 15.86], [-6.05, 3.24, 16.55], [-6.05, 0.0, 17.83], [-4.54, 3.24, 17.83], [-4.54, 5.21, 17.83], [-4.54, 1.28, 17.83], [-6.05, 3.24, 19.11], [-6.05, 0.0, 19.79], [-6.07, 3.25, 21.03], [-4.55, 0.02, 21.13], [-4.54, 1.99, 21.1], [-4.55, 4.53, 21.12], [-6.07, 0.06, 22.44], [-6.14, 3.27, 22.97], [-6.01, 0.15, 24.61], [-4.56, 3.45, 24.03], [-4.53, 5.36, 24.41], [-4.59, 1.46, 24.21], [-5.94, 3.34, 25.51], [-3.03, 0.01, 6.76], [-3.02, 3.24, 8.17], [-1.52, 0.0, 7.91], [-1.51, 2.02, 7.96], [-1.51, 4.47, 7.95], [-3.03, 6.48, 9.32], [-3.03, 3.25, 10.07], [-3.03, 0.0, 11.29], [-1.51, 3.24, 11.37], [-1.51, 5.2, 11.33], [-1.51, 1.29, 11.32], [-3.03, 3.24, 12.62], [-3.03, 0.0, 13.3], [-3.03, 3.24, 14.58], [-1.51, 0.0, 14.58], [-1.51, 1.96, 14.58], [-1.51, 4.52, 14.58], [-3.03, 0.0, 15.86], [-3.03, 3.24, 16.55], [-3.03, 0.0, 17.83], [-1.51, 3.24, 17.83], [-1.51, 5.21, 17.83], [-1.51, 1.28, 17.83], [-3.03, 3.24, 19.11], [-3.03, 0.0, 19.79], [-3.01, 3.26, 21.03], [-1.51, 0.0, 21.11], [-1.52, 1.96, 21.04], [-1.51, 4.53, 21.02], [-3.01, 0.03, 22.44], [-2.95, 3.32, 22.96], [-3.06, 0.22, 24.47], [-1.5, 3.22, 24.34], [-1.6, 5.21, 24.61], [-1.38, 1.26, 24.39], [-3.16, 3.26, 25.38], [-0.0, 0.01, 6.76], [-12.1, 3.24, 8.17], [-10.6, 0.0, 7.91], [-10.59, 2.02, 7.96], [-10.59, 4.47, 7.95], [-0.0, 6.48, 9.32], [-0.0, 3.25, 10.07], [-12.11, 0.0, 11.29], [-10.59, 3.24, 11.37], [-10.59, 5.2, 11.33], [-10.59, 1.29, 11.32], [0.0, 3.24, 12.62], [0.0, 0.0, 13.3], [0.0, 3.24, 14.58], [-10.59, 0.0, 14.58], [-10.59, 1.96, 14.58], [-10.59, 4.52, 14.58], [0.0, 0.0, 15.86], [0.0, 3.24, 16.55], [0.0, 0.0, 17.83], [-10.59, 3.24, 17.83], [-10.59, 5.21, 17.83], [-10.59, 1.28, 17.83], [0.0, 3.24, 19.11], [0.0, 0.0, 19.79], [-0.02, 3.24, 21.03], [-10.6, 6.46, 21.13], [-10.6, 1.95, 21.13], [-10.59, 4.5, 21.09], [-0.02, 6.43, 22.44], [-0.09, 3.22, 22.97], [-12.06, 6.35, 24.6], [-10.61, 3.04, 24.03], [-10.64, 5.03, 24.22], [-10.58, 1.13, 24.4], [-11.99, 3.15, 25.51], [-5.88, 4.36, 47.0], [-11.93, 2.12, 47.0], [-5.15, 6.48, 46.68], [-11.2, 0.0, 46.68], [-7.43, 0.17, 46.9], [-1.38, 6.31, 46.9], [-7.89, 4.6, 46.76], [-1.83, 1.88, 46.76], [-9.9, 4.63, 46.75], [-3.85, 1.85, 46.74], [-3.94, 5.3, 45.25], [-9.99, 1.18, 45.24], [-1.85, 5.33, 45.13], [-7.9, 1.15, 45.13], [-11.09, 3.24, 45.17], [-5.04, 3.24, 45.17], [-1.52, 3.25, 45.09], [-7.57, 3.24, 45.09], [-11.84, 5.44, 44.88], [-5.79, 1.04, 44.88], [-4.59, 6.49, 43.26], [-10.64, 6.48, 43.26], [-7.87, 4.34, 43.29], [-1.82, 2.14, 43.29], [-8.25, 6.47, 43.32], [-2.2, 0.0, 43.33], [-5.78, 4.5, 43.31], [-11.84, 1.98, 43.31], [-9.93, 4.14, 43.3], [-3.88, 2.34, 43.3], [-5.79, 0.98, 41.66], [-11.83, 5.47, 41.66], [-5.03, 3.24, 41.51], [-11.08, 3.25, 41.51], [-7.54, 3.21, 41.51], [-1.48, 3.26, 41.51], [-7.87, 1.07, 41.51], [-1.81, 5.4, 41.51], [-9.93, 1.2, 41.35], [-3.88, 5.33, 41.35], [-3.88, 2.09, 39.84], [-9.93, 4.44, 39.84], [-1.81, 2.15, 39.69], [-7.86, 4.31, 39.69], [-11.08, 0.0, 39.69], [-5.03, 6.48, 39.69], [-1.48, 0.02, 39.69], [-7.54, 6.45, 39.68], [-11.83, 2.22, 39.54], [-5.79, 4.23, 39.54], [-4.6, 3.25, 37.87], [-10.66, 3.25, 37.87], [-7.87, 1.07, 37.86], [-1.81, 5.4, 37.87], [-8.25, 3.22, 37.86], [-2.19, 3.27, 37.87], [-5.78, 1.24, 37.87], [-11.84, 5.21, 37.87], [-9.94, 0.92, 37.87], [-3.88, 5.6, 37.87], [-5.79, 4.23, 36.19], [-11.83, 2.22, 36.19], [-5.03, 6.48, 36.04], [-11.08, 0.0, 36.05], [-7.54, 6.45, 36.05], [-1.48, 0.02, 36.04], [-7.87, 4.31, 36.04], [-1.81, 2.15, 36.05], [-9.93, 4.44, 35.89], [-3.88, 2.09, 35.89], [-3.88, 5.33, 34.38], [-9.93, 1.2, 34.38], [-1.81, 5.4, 34.22], [-7.86, 1.07, 34.22], [-11.08, 3.25, 34.22], [-5.03, 3.24, 34.22], [-1.48, 3.26, 34.22], [-7.54, 3.21, 34.22], [-11.83, 5.46, 34.08], [-5.79, 0.98, 34.07], [-4.6, 0.01, 32.4], [-10.66, 0.01, 32.4], [-7.87, 4.32, 32.4], [-1.81, 2.16, 32.4], [-8.25, 6.46, 32.4], [-2.19, 0.03, 32.4], [-5.78, 4.48, 32.4], [-11.84, 1.96, 32.4], [-9.94, 4.17, 32.4], [-3.88, 2.36, 32.4], [-5.79, 0.95, 30.75], [-11.84, 5.54, 30.75], [-5.03, 3.16, 30.6], [-11.08, 3.34, 30.6], [-7.49, 3.18, 30.65], [-1.43, 3.31, 30.65], [-7.89, 1.08, 30.61], [-1.83, 5.41, 30.62], [-9.96, 1.25, 30.46], [-3.91, 5.25, 30.46], [-3.89, 1.77, 29.05], [-9.94, 4.72, 29.05], [-1.78, 2.31, 28.8], [-7.84, 4.19, 28.79], [-11.15, 0.21, 28.89], [-5.1, 6.29, 28.89], [-1.37, 0.23, 29.01], [-7.43, 6.26, 29.01], [-11.77, 2.48, 28.5], [-5.71, 4.01, 28.5], [-4.45, 2.56, 27.08], [-10.5, 3.94, 27.07], [-7.9, 0.82, 27.17], [-1.84, 5.68, 27.17], [-8.71, 2.57, 27.83], [-2.65, 3.93, 27.83], [-5.88, 0.72, 26.77], [-11.93, 5.77, 26.77], [-9.18, 5.91, 26.47], [-3.13, 0.58, 26.47]], "relaxed_positions_A": [[-9.08, 0.01, 6.76], [-9.08, 3.24, 8.17], [-7.57, 0.0, 7.91], [-7.56, 2.02, 7.96], [-7.56, 4.47, 7.95], [-9.08, 6.48, 9.32], [-9.08, 3.25, 10.07], [-9.08, 0.0, 11.29], [-7.57, 3.24, 11.37], [-7.57, 5.2, 11.33], [-7.57, 1.29, 11.32], [-9.08, 3.24, 12.62], [-9.08, 0.0, 13.3], [-9.08, 3.24, 14.58], [-7.57, 0.0, 14.58], [-7.57, 1.96, 14.58], [-7.57, 4.52, 14.58], [-9.08, 0.0, 15.86], [-9.08, 3.24, 16.55], [-9.08, 0.0, 17.83], [-7.57, 3.24, 17.83], [-7.57, 5.21, 17.83], [-7.57, 1.28, 17.83], [-9.08, 3.24, 19.11], [-9.08, 0.0, 19.79], [-9.07, 3.23, 21.02], [-7.56, 6.48, 21.12], [-7.57, 1.95, 21.02], [-7.57, 4.53, 21.03], [-9.07, 6.45, 22.43], [-9.0, 3.18, 22.95], [-9.11, 6.28, 24.48], [-7.56, 3.27, 24.34], [-7.45, 5.23, 24.4], [-7.65, 1.28, 24.59], [-9.21, 3.21, 25.39], [-6.06, 0.01, 6.76], [-6.05, 3.24, 8.17], [-4.54, 0.0, 7.91], [-4.54, 2.02, 7.96], [-4.54, 4.47, 7.95], [-6.06, 6.48, 9.32], [-6.05, 3.25, 10.07], [-6.05, 0.0, 11.29], [-4.54, 3.24, 11.37], [-4.54, 5.2, 11.33], [-4.54, 1.29, 11.32], [-6.05, 3.24, 12.62], [-6.05, 0.0, 13.3], [-6.05, 3.24, 14.58], [-4.54, 0.0, 14.58], [-4.54, 1.96, 14.58], [-4.54, 4.52, 14.58], [-6.05, 0.0, 15.86], [-6.05, 3.24, 16.55], [-6.05, 0.0, 17.83], [-4.54, 3.24, 17.83], [-4.54, 5.21, 17.83], [-4.54, 1.28, 17.83], [-6.05, 3.24, 19.11], [-6.05, 0.0, 19.79], [-6.07, 3.24, 21.03], [-4.55, 0.02, 21.14], [-4.54, 1.99, 21.09], [-4.55, 4.53, 21.13], [-6.07, 0.06, 22.44], [-6.15, 3.27, 22.96], [-6.01, 0.14, 24.62], [-4.56, 3.45, 24.02], [-4.53, 5.36, 24.39], [-4.59, 1.46, 24.25], [-5.95, 3.35, 25.5], [-3.03, 0.01, 6.76], [-3.02, 3.24, 8.17], [-1.52, 0.0, 7.91], [-1.51, 2.02, 7.96], [-1.51, 4.47, 7.95], [-3.03, 6.48, 9.32], [-3.03, 3.25, 10.07], [-3.03, 0.0, 11.29], [-1.51, 3.24, 11.37], [-1.51, 5.2, 11.33], [-1.51, 1.29, 11.32], [-3.03, 3.24, 12.62], [-3.03, 0.0, 13.3], [-3.03, 3.24, 14.58], [-1.51, 0.0, 14.58], [-1.51, 1.96, 14.58], [-1.51, 4.52, 14.58], [-3.03, 0.0, 15.86], [-3.03, 3.24, 16.55], [-3.03, 0.0, 17.83], [-1.51, 3.24, 17.83], [-1.51, 5.21, 17.83], [-1.51, 1.28, 17.83], [-3.03, 3.24, 19.11], [-3.03, 0.0, 19.79], [-3.01, 3.25, 21.02], [-1.51, 0.0, 21.12], [-1.52, 1.96, 21.03], [-1.51, 4.53, 21.02], [-3.01, 0.04, 22.43], [-2.95, 3.3, 22.95], [-3.06, 0.21, 24.48], [-1.5, 3.22, 24.34], [-1.6, 5.21, 24.59], [-1.39, 1.26, 24.4], [-3.15, 3.28, 25.39], [-0.0, 0.01, 6.76], [-12.1, 3.24, 8.17], [-10.6, 0.0, 7.91], [-10.59, 2.02, 7.96], [-10.59, 4.47, 7.95], [-0.0, 6.48, 9.32], [-0.0, 3.25, 10.07], [-12.11, 0.0, 11.29], [-10.59, 3.24, 11.37], [-10.59, 5.2, 11.33], [-10.59, 1.29, 11.32], [0.0, 3.24, 12.62], [0.0, 0.0, 13.3], [0.0, 3.24, 14.58], [-10.59, 0.0, 14.58], [-10.59, 1.96, 14.58], [-10.59, 4.52, 14.58], [0.0, 0.0, 15.86], [0.0, 3.24, 16.55], [0.0, 0.0, 17.83], [-10.59, 3.24, 17.83], [-10.59, 5.21, 17.83], [-10.59, 1.28, 17.83], [0.0, 3.24, 19.11], [0.0, 0.0, 19.79], [-0.02, 3.24, 21.03], [-10.6, 6.46, 21.14], [-10.6, 1.95, 21.13], [-10.59, 4.5, 21.09], [-0.02, 6.43, 22.44], [-0.09, 3.22, 22.96], [-12.07, 6.35, 24.62], [-10.61, 3.04, 24.02], [-10.64, 5.03, 24.25], [-10.59, 1.13, 24.39], [-12.0, 3.14, 25.5], [-5.86, 4.36, 47.06], [-11.92, 2.12, 47.06], [-5.13, 6.48, 46.74], [-11.18, 0.01, 46.74], [-7.42, 0.17, 46.96], [-1.36, 6.31, 46.96], [-7.87, 4.6, 46.83], [-1.82, 1.88, 46.82], [-9.88, 4.63, 46.81], [-3.83, 1.86, 46.81], [-3.92, 5.3, 45.31], [-9.97, 1.18, 45.31], [-1.83, 5.33, 45.19], [-7.88, 1.15, 45.19], [-11.07, 3.24, 45.24], [-5.02, 3.24, 45.24], [-1.5, 3.25, 45.15], [-7.55, 3.24, 45.15], [-11.82, 5.45, 44.94], [-5.77, 1.04, 44.95], [-4.57, 6.49, 43.33], [-10.63, 6.49, 43.32], [-7.85, 4.34, 43.35], [-1.8, 2.14, 43.35], [-8.24, 6.47, 43.39], [-2.18, 0.01, 43.39], [-5.77, 4.5, 43.38], [-11.82, 1.98, 43.38], [-9.91, 4.14, 43.36], [-3.86, 2.34, 43.36], [-5.77, 0.98, 41.72], [-11.82, 5.47, 41.72], [-5.01, 3.24, 41.57], [-11.07, 3.25, 41.57], [-7.52, 3.21, 41.57], [-1.46, 3.26, 41.57], [-7.85, 1.07, 41.57], [-1.79, 5.4, 41.57], [-9.91, 1.2, 41.42], [-3.86, 5.33, 41.42], [-3.86, 2.09, 39.91], [-9.91, 4.44, 39.91], [-1.79, 2.15, 39.75], [-7.85, 4.31, 39.75], [-11.07, 0.01, 39.75], [-5.02, 6.48, 39.75], [-1.47, 0.02, 39.75], [-7.52, 6.45, 39.75], [-11.82, 2.22, 39.6], [-5.77, 4.23, 39.6], [-4.58, 3.25, 37.93], [-10.64, 3.25, 37.93], [-7.85, 1.07, 37.93], [-1.8, 5.4, 37.93], [-8.23, 3.22, 37.93], [-2.17, 3.27, 37.93], [-5.76, 1.24, 37.93], [-11.83, 5.21, 37.93], [-9.92, 0.92, 37.93], [-3.86, 5.6, 37.93], [-5.77, 4.23, 36.26], [-11.82, 2.22, 36.26], [-5.01, 6.48, 36.11], [-11.07, 0.0, 36.11], [-7.52, 6.45, 36.11], [-1.46, 0.02, 36.11], [-7.85, 4.32, 36.11], [-1.79, 2.15, 36.11], [-9.91, 4.44, 35.95], [-3.86, 2.09, 35.95], [-3.86, 5.33, 34.45], [-9.91, 1.2, 34.44], [-1.79, 5.4, 34.29], [-7.85, 1.07, 34.29], [-11.07, 3.25, 34.29], [-5.02, 3.24, 34.29], [-1.47, 3.26, 34.29], [-7.52, 3.21, 34.29], [-11.82, 5.47, 34.14], [-5.77, 0.98, 34.14], [-4.58, 0.01, 32.47], [-10.64, 0.01, 32.47], [-7.85, 4.32, 32.47], [-1.8, 2.16, 32.47], [-8.23, 6.46, 32.47], [-2.17, 0.03, 32.47], [-5.76, 4.48, 32.47], [-11.83, 1.96, 32.47], [-9.92, 4.17, 32.47], [-3.86, 2.36, 32.47], [-5.78, 0.94, 30.77], [-11.84, 5.56, 30.77], [-5.01, 3.15, 30.64], [-11.06, 3.34, 30.64], [-7.48, 3.18, 30.7], [-1.42, 3.31, 30.71], [-7.87, 1.07, 30.65], [-1.82, 5.42, 30.65], [-9.94, 1.25, 30.51], [-3.88, 5.24, 30.51], [-3.86, 1.77, 29.08], [-9.92, 4.72, 29.08], [-1.78, 2.33, 28.85], [-7.84, 4.17, 28.84], [-11.12, 0.23, 28.88], [-5.07, 6.26, 28.88], [-1.37, 0.24, 29.03], [-7.42, 6.25, 29.02], [-11.77, 2.5, 28.51], [-5.72, 3.99, 28.51], [-4.45, 2.55, 27.07], [-10.51, 3.94, 27.07], [-7.9, 0.81, 27.2], [-1.84, 5.68, 27.2], [-8.72, 2.54, 27.88], [-2.66, 3.95, 27.88], [-5.89, 0.71, 26.75], [-11.95, 5.78, 26.75], [-9.21, 5.93, 26.49], [-3.16, 0.55, 26.49]], "largest_force_eV_per_A": 0.009}, "notes_on_the_results": {"warnings": ["The joined cell has rearranged, moving an atom of O in GdInO₃ by 1.7 Å, and another search could end elsewhere."]}, "run_times": ["structure search with the learned potential PET-MAD and D3 (264 atoms): 853 s on 16 vCPUs (AMD EPYC).", "r²SCAN+rVV10 potentials and edges of a bulk crystal in our DFT code (6 atoms): 3 s on 16 vCPUs (AMD EPYC).", "HSE06 band edges of a bulk crystal in our DFT code (6 atoms): 5 s on 16 vCPUs (Intel Xeon).", "r²SCAN+rVV10 potentials and edges of a bulk crystal in our DFT code (30 atoms): 11 s on 16 vCPUs (AMD EPYC).", "HSE06 band edges of a bulk crystal in our DFT code (30 atoms): 59 s on 60 vCPUs (AMD EPYC).", "r²SCAN+rVV10 relaxation of a slab in our DFT code, 6 runs (120 to 264 atoms): 789 to 9,335 s each on 16 vCPUs (AMD EPYC, Intel Xeon).", "r²SCAN+rVV10 single point of a slab in our DFT code, 6 runs (120 to 264 atoms): 360 to 2,697 s each on 16 vCPUs (Intel Xeon).", "r²SCAN+rVV10 relaxation of a slab in our DFT code (144 atoms): 144 s on 16 vCPUs (AMD EPYC).", "r²SCAN+rVV10 single point of a slab in our DFT code (144 atoms): 146 s on 16 vCPUs (Intel Xeon)."]}